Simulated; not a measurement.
{"formula": "BaAsF5", "space_group": "P-1", "property": "effective masses", "method": {"name": "r²SCAN without spin–orbit coupling or phonons, as the bare bands' conductivity masses, averaged over each edge's carriers at 300 K", "program": "The DFT code and BoltzTraP2 26.3.1"}, "notes": ["A carrier's mass is the harmonic mean over directions.", "The distance to the next band is the least at one k-point, among the states within 0.1 eV of the edge.", "Coordinates of k are in the reciprocal axes of the conventional cell.", "The remaining notes are on the crystal's structure and ground state.", "The gap of a halide in r²SCAN is typically 25 to 35% too narrow, by our tests."], "caution": "Some of these results are doubtful; see the notes after them.", "values": {"electron_mass_mₑ": 4.4, "electron_masses_by_direction_mₑ": {"at 20° from the normal to the ab plane": 3.3, "at 19° from [110]": 3.7, "at 29° from a": 9.3}, "electron_density_of_states_mass_mₑ": 4.3, "effective_density_of_conduction_states_at_300_K_per_cm3": 2.3e+20, "conduction_bottom_at": "zone-boundary point k = (0, 0.5, −0.5)", "distance_to_the_next_conduction_band_eV": 0.04, "hole_mass_mₑ": 11, "hole_masses_by_direction_mₑ": {"at 9° from a": 6.3, "at 8° from the normal to the ac plane": 14, "at 6° from the normal to the ab plane": 22}, "hole_density_of_states_mass_mₑ": 13, "effective_density_of_valence_states_at_300_K_per_cm3": 1.2e+21, "valence_top_at": "zone-boundary point k = (0.5, 0.5, −0.5)", "distance_to_the_next_valence_band_eV": 0.0}, "structure": {"cell": {"a": 4.587, "b": 6.044, "c": 8.267, "alpha": 91.64, "beta": 103.64, "gamma": 90.13}, "sites": [["Ba", "2i", 0.1918, 0.2631, 0.3563], ["As", "2i", 0.323, 0.2186, 0.8441], ["F", "2i", 0.0596, 0.7401, 0.2565], ["F", "2i", 0.221, 0.956, 0.912], ["F", "2i", 0.2481, 0.3443, 0.0348], ["F", "2i", 0.3043, 0.5229, 0.6239], ["F", "2i", 0.3115, 0.0141, 0.6251]], "relaxed_in": "r²SCAN", "starting_structure": "a guess, made by putting other elements into another crystal's structure, and relaxing or resizing it with learned potentials"}, "ground_state": {"method": "r²SCAN", "program": "dft", "energy_above_hull_meV_per_atom": 0, "magnetic_order": "none"}, "notes_on_the_results": {"on_the_method": {"known_error": "We have no test on bands as narrow as its electrons' and holes', whose masses depend strongly on the functional, and whose real carriers often hop as small polarons."}}, "run_times": {"this_property": ["r²SCAN single point with band energies, 4 runs (14 atoms, 40 k-points): from 10 s (bands at 114 k-points) to 17 s (bands at 320 k-points) on 16 vCPUs (AMD EPYC), summing to 49 s.", "r²SCAN single point with band energies, 2 runs (14 atoms, 40 k-points): 10 s (bands at 14 k-points) and 10 s (bands at 1 k-point) on 4 vCPUs (AMD EPYC).", "BoltzTraP2, band interpolation and Boltzmann transport (14 atoms, 4 bands, 389 irreducible k-points): 6 s on 4 vCPUs (Intel Xeon).", "Together these used 15 vCPU-minutes."]}}